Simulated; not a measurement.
{"formula": "Ca3Ir3Si8", "space_group": "F-43m", "property": "Bader charges", "method": {"name": "r²SCAN, with Bader's analysis of the density", "program": "our DFT code", "known_error": "In our tests on over 100 crystals, our DFT code's and VASP's mean charges of an element differed by 0.01 e in the median, and by about 0.3 e at most, in perchlorates, where our DFT code's match a calculation with all the electrons."}, "notes": ["Sites are numbered by element in the order of the structure's list, and are given only where an element's atoms differ by 0.05 e or more.", "A Bader charge is not an oxidation state: in a salt it's usually smaller, and in an alloy it also counts how the atoms share the space.", "Our own script averages the atoms' charges, and gives any maximum of the density on a bond between two like atoms of a non-metal or metalloid to those atoms.", "Electrons between the atoms, as in an electride, count as an atom's unless the density has a maximum there.", "The values leave out spin–orbit coupling.", "The remaining notes are on the crystal's structure and ground state.", "r²SCAN can give a metal moments that are too large, or that the real one lacks, and can choose the wrong order."], "caution": "The crystal's structure or ground state is in some doubt; see the notes after the results.", "values": {"mean_charges_e": {"Ca": 1.32, "Ir": -1.71, "Si": 0.17}, "charges_of_unlike_sites_e": {"Ca1": 1.41, "Ca2": 1.33, "Ca3": 1.3, "Si1": 0.37, "Si2": 0.1}, "mean_basin_volumes_Å3": {"Ca": 13.3, "Ir": 23.5, "Si": 16.7}, "electrons_outside_the_atoms_per_formula_unit": 0.19}, "structure": {"cell": {"a": 12.544}, "sites": [["Ca", "4a", 0, 0, 0], ["Ca", "4c", 0.25, 0.25, 0.25], ["Ca", "16e", 0.649, 0.649, 0.649], ["Ir", "24f", 0.255, 0, 0], ["Si", "16e", 0.4266, 0.4266, 0.4266], ["Si", "48h", 0.1771, 0.1771, 0.0332]], "relaxed_in": "r²SCAN", "starting_structure": "a guess, made by putting other elements into another crystal's structure, and relaxing or resizing it with learned potentials"}, "ground_state": {"method": "r²SCAN", "program": "our DFT code", "energy_above_hull_meV_per_atom": 98, "magnetic_order": "ferromagnetic", "kind_of_order_is_decided_in_this_method": false}, "notes_on_the_results": {"notes": ["The density has maxima away from the nuclei, whose 0.19 electrons per formula unit belong to no atom.", "The remaining notes are on the crystal's structure and ground state.", "The magnetic order is undecided, since a rougher run with opposed spins, which are slight within the atomic spheres, ended near or below parallel spins and wasn't followed up.", "The ground state's Fermi level lies about 0.2 eV below a gap of about 0.5 eV, with 1 hole between them for every 28 atoms.", "Spin–orbit coupling takes the ground state's density of states at the Fermi level from 0.30 to 0.36 per eV per atom."]}, "run_times": {"this_property": ["Our DFT code, r²SCAN single point with Bader charges (28 atoms, 6×6×6 k-mesh, spin-polarised): 86 s on 16 vCPUs (Intel Xeon)."]}}